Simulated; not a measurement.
{"material": "P6₃/mmc BN(0001) on C2/c Nb₂O₅(001)", "family": "junctions of semiconductors and insulators", "design": {"substrate": "Nb2O5", "film": "BN", "fit": 1}, "method": "One abrupt interface between two stoichiometric slabs in vacuum, at 0 K, with the film strained to the substrate. Indices are on the axes of each space group's standard setting. Each crystal was relaxed beforehand in r²SCAN+rVV10 in VASP. The learned potential PET-MAD ranked its faces and endings, and with D3 chose the arrangement, and but for magnetic metals and some other magnets set the film's thinning and inner displacements and each slab's far face, which DFT holds as they are. r²SCAN+rVV10 in our DFT code (PAW, 480 eV, dipole correction) relaxed up to 6 Å on each side of the interface, and the same atoms of each slab alone, for up to three pairs of endings. The values are those of the pair with the highest work of separation less the cost of its two cuts, which is the potential's less what the bare slabs gain in DFT. Band edges are those of the unstrained bulk crystals in HSE06, plus any spin–orbit shift from r²SCAN in VASP, lined up by the atoms' potentials in each slab's middle, and followed to the interface along any field there.", "check_against_measurements": {"summary": "The valence offsets were compared with published measurements on 103 pairs, whatever face was measured, and the conduction offsets on 40, many of them derived from measured gaps. They were 0.91 and 0.93 eV off (root mean square). Half of the valence offsets were within 0.38 eV, but 19 missed by over 1 eV, and the worst by 3.9 eV. Sorted afterwards, those with a face that is said to be made neutral by a partly filled plane, or with a warning of a field, did no better than predicting no change, and those with a gap of over 6 eV were about 1.2 eV off. The work and the dipole are unchecked. About a fifth of the library was added after this comparison: most of its magnets, ordered alloys and semimetals, every crystal of over 24 atoms, and those with Pr, Nd or a noble gas.", "properties": {"valence offset": {"bar": "missed, with a mean error in a change of 0.92 eV, against a bar of 0.35 and 1.76 for predicting no change", "least_change_taken_as_resolved": "0.95 eV"}, "conduction offset": {"bar": "missed, with a mean error in a change of 0.70 eV, against a bar of 0.35 and 1.42 for predicting no change", "least_change_taken_as_resolved": "0.95 eV"}}}, "known_limit": "Our DFT code often warns that a k-mesh, which is shifted off Γ, lacks the crystal's symmetry. For 107 bulk crystals with that warning, the HSE06 gaps were within 0.1 eV of VASP's. Its effect on the slabs is untested.", "warnings": ["Nothing tests how far the two crystals would react in time, or whether this interface could be grown. Other faces, endings or oxygen contents can give very different values."], "substrate": {"formula": "Nb2O5", "space_group": "C2/c", "lattice_lengths_A": [12.77, 4.868, 5.545], "face": "(001)", "cells_in_the_ending": 1, "outer_planes_before_relaxing": "O, O at 0.9 Å, Nb₂O at 1.5 Å, O at 2.2 Å", "on_the_relaxed_bare_face": "each element's outermost atom lies at a depth of 0.0 Å for O and 1.4 Å for Nb", "hse06_gap_eV": 4.11, "r2scan_rvv10_gap_without_spin_orbit_coupling_eV": 3.09, "spin_orbit_coupling_included": true, "bare_ionisation_energy_eV": 8.95, "bare_electron_affinity_eV": 4.84}, "film": {"formula": "BN", "space_group": "P6_3/mmc", "lattice_lengths_A": [2.502, 2.502, 6.471], "face": "(0001)", "cells_in_the_ending": 1, "outer_planes_before_relaxing": "BN, BN at 3.2 Å", "on_the_relaxed_bare_face": "each element's outermost atom lies at a depth of 0.0 Å for N and 0.0 Å for B", "note": "The lattice lengths are the unstrained crystal's, and the bare levels the strained film's.", "hse06_gap_eV": 5.52, "r2scan_rvv10_gap_without_spin_orbit_coupling_eV": 4.72, "spin_orbit_coupling_included": false, "bare_ionisation_energy_eV": 6.34, "bare_electron_affinity_eV": 0.82}, "fit": "12 cells of BN(0001) on 2 of Nb₂O₅(001), with [11-20] along [010], in 62.2 Å² and 242 atoms; the film is strained by −1.8% and −2.7% in the plane and −1.4% along its normal", "values": {"valence_offset_eV": 2.49, "conduction_offset_eV": 3.9, "work_of_separation_J_per_m2": 0.24, "shortest_distance_across_A": 2.66, "interface_dipole_eV": -0.12, "alignment": "staggered (type II), with the lower conduction edge in Nb₂O₅ and the higher valence edge in BN"}, "standard_errors": {}, "definitions": {"valence_offset_eV": "The film's valence edge less the substrate's.", "conduction_offset_eV": "The film's conduction edge less the substrate's.", "work_of_separation_J_per_m2": "The energy to part the interface into two relaxed slabs, with the film still strained.", "shortest_distance_across_A": "The shortest distance between an atom of the substrate and one of the film.", "interface_dipole_eV": "How far joining raises the film's levels against the substrate's, from where a common vacuum level puts them."}, "search": ["the learned potential PET-MAD, with D3's dispersion, relaxed 32 placings, and has a work of separation of 0.39 J/m² for this one", "Nb₂O₅ ends, before relaxing and in one cell of its face, in O, O at 0.9 Å, Nb₂O at 1.5 Å, O at 2.2 Å", "BN ends, before relaxing and in one cell of its face, in BN, BN at 3.2 Å"], "other_endings": [], "bonding": "shortest distance across 2.66 Å (B–O, the film's atom first); contacts within 1.17 times their covalent radii and 0.7 Å of both atoms' shortest: none", "structure": {"cell_A": [[4.868, 0.0, 0.0], [0.0, 12.77, 0.0], [0.0, 0.0, 51.2]], "symbols": "O O Nb O Nb O O O O Nb O Nb O O O O Nb O Nb O O O O Nb O Nb O O O O Nb O Nb O O O O Nb O Nb O O O O Nb O Nb O O O O Nb O Nb O O O O Nb O Nb O O O O Nb O Nb O O O O Nb O Nb O O O O Nb O Nb O O O O Nb O Nb O O O O Nb O Nb O O B N B N B N B N B N B N B N B N B N B N B N B N B N B N B N B N B N B N B N B N B N B N B N B N B N B N B N B N B N B N B N B N B N B N B N B N B N B N B N B N B N B N B N B N B N B N B N B N B N B N B N B N B N B N B N B N B N B N B N B N B N B N B N B N B N B N B N B N B N B N B N B N", "substrate_atoms": 98, "positions_from_the_learned_potential_A": [[4.67, 0.32, 6.58], [2.28, 1.42, 7.53], [3.74, 0.07, 7.98], [0.84, 4.54, 7.74], [1.22, 2.75, 8.33], [4.51, 1.91, 8.88], [2.74, 5.8, 9.29], [2.13, 3.0, 9.83], [2.75, 0.4, 10.24], [3.68, 5.74, 10.85], [4.37, 3.96, 10.82], [3.68, 2.14, 10.91], [0.35, 1.17, 11.54], [2.15, 5.05, 12.05], [2.71, 2.17, 12.41], [4.52, 6.04, 12.92], [1.18, 5.02, 13.57], [0.49, 3.24, 13.57], [1.18, 1.46, 13.58], [4.52, 0.44, 14.23], [2.71, 4.31, 14.74], [2.16, 1.45, 15.09], [0.35, 5.32, 15.6], [3.69, 4.3, 16.25], [4.38, 2.52, 16.25], [3.69, 0.74, 16.26], [2.79, 6.1, 16.9], [2.16, 3.59, 17.41], [2.71, 0.73, 17.77], [4.52, 4.6, 18.28], [1.18, 3.58, 18.93], [0.49, 1.8, 18.93], [1.18, 0.02, 18.93], [2.08, 5.38, 19.58], [2.74, 2.85, 20.05], [2.16, 12.75, 20.47], [0.36, 3.86, 20.97], [3.68, 2.91, 21.56], [4.38, 1.07, 21.69], [1.26, 5.7, 21.62], [2.76, 4.63, 22.27], [2.14, 2.03, 22.66], [0.31, 5.63, 23.2], [4.51, 3.11, 23.61], [1.22, 2.28, 24.15], [0.83, 0.49, 24.76], [3.73, 4.96, 24.45], [2.27, 3.6, 24.97], [4.68, 4.72, 25.86], [2.24, 6.71, 6.58], [4.71, 7.81, 7.53], [1.3, 6.46, 7.98], [3.27, 10.93, 7.74], [3.66, 9.13, 8.33], [2.08, 8.3, 8.88], [0.31, 12.18, 9.29], [4.56, 9.39, 9.83], [0.32, 6.79, 10.24], [1.25, 12.12, 10.85], [1.93, 10.35, 10.82], [1.25, 8.52, 10.91], [2.78, 7.55, 11.54], [4.59, 11.44, 12.05], [0.28, 8.55, 12.41], [2.08, 12.43, 12.92], [3.61, 11.41, 13.57], [2.92, 9.63, 13.57], [3.61, 7.84, 13.58], [2.08, 6.82, 14.23], [0.28, 10.7, 14.74], [4.59, 7.83, 15.09], [2.79, 11.71, 15.6], [1.26, 10.69, 16.25], [1.95, 8.91, 16.25], [1.26, 7.12, 16.26], [0.35, 12.49, 16.9], [4.59, 9.98, 17.41], [0.28, 7.11, 17.77], [2.08, 10.99, 18.28], [3.61, 9.97, 18.93], [2.92, 8.19, 18.93], [3.61, 6.4, 18.93], [4.52, 11.77, 19.58], [0.31, 9.24, 20.05], [4.59, 6.36, 20.47], [2.8, 10.25, 20.96], [1.25, 9.29, 21.56], [1.95, 7.46, 21.69], [3.69, 12.09, 21.62], [0.33, 11.01, 22.27], [4.57, 8.41, 22.65], [2.74, 12.01, 23.2], [2.07, 9.5, 23.61], [3.65, 8.66, 24.14], [3.27, 6.87, 24.76], [1.29, 11.35, 24.45], [4.7, 9.99, 24.96], [2.22, 11.11, 25.86], [1.61, 3.92, 44.62], [0.39, 4.64, 44.61], [0.37, 4.64, 41.34], [1.58, 3.93, 41.34], [1.58, 3.92, 38.05], [0.36, 4.63, 38.05], [0.4, 4.64, 34.86], [1.62, 3.93, 34.86], [1.6, 3.94, 31.59], [0.38, 4.65, 31.61], [0.4, 4.66, 28.37], [1.62, 3.95, 28.38], [2.82, 1.79, 44.62], [1.61, 2.51, 44.61], [1.58, 2.51, 41.34], [2.8, 1.8, 41.34], [2.8, 1.79, 38.05], [1.58, 2.5, 38.05], [1.62, 2.51, 34.86], [2.83, 1.8, 34.86], [2.81, 1.81, 31.59], [1.6, 2.52, 31.59], [1.62, 2.53, 28.3], [2.83, 1.82, 28.28], [4.04, 3.92, 44.62], [2.82, 4.64, 44.61], [2.8, 4.64, 41.34], [4.02, 3.93, 41.34], [4.01, 3.92, 38.05], [2.8, 4.63, 38.05], [2.83, 4.64, 34.86], [4.05, 3.93, 34.86], [4.03, 3.94, 31.59], [2.81, 4.65, 31.6], [2.83, 4.66, 28.39], [4.05, 3.94, 28.46], [0.39, 1.79, 44.62], [4.04, 2.51, 44.61], [4.02, 2.51, 41.34], [0.37, 1.8, 41.34], [0.36, 1.79, 38.05], [4.01, 2.5, 38.05], [4.05, 2.51, 34.86], [0.4, 1.8, 34.86], [0.38, 1.81, 31.59], [4.03, 2.52, 31.6], [4.05, 2.53, 28.32], [0.4, 1.82, 28.24], [1.61, 12.44, 44.62], [0.39, 0.38, 44.61], [0.37, 0.38, 41.34], [1.58, 12.44, 41.34], [1.58, 12.43, 38.05], [0.36, 0.38, 38.05], [0.4, 0.39, 34.86], [1.62, 12.44, 34.86], [1.6, 12.45, 31.58], [0.38, 0.4, 31.58], [0.4, 0.4, 28.27], [1.62, 12.46, 28.36], [2.82, 10.31, 44.62], [1.61, 11.02, 44.61], [1.58, 11.02, 41.34], [2.8, 10.31, 41.34], [2.8, 10.3, 38.05], [1.58, 11.02, 38.05], [1.62, 11.03, 34.86], [2.83, 10.31, 34.86], [2.81, 10.32, 31.57], [1.6, 11.04, 31.58], [1.62, 11.04, 28.36], [2.84, 10.33, 28.46], [4.04, 12.44, 44.62], [2.82, 0.38, 44.61], [2.8, 0.38, 41.34], [4.02, 12.44, 41.34], [4.01, 12.43, 38.05], [2.8, 0.38, 38.05], [2.83, 0.39, 34.86], [4.05, 12.44, 34.86], [4.03, 12.45, 31.58], [2.81, 0.4, 31.58], [2.83, 0.4, 28.29], [4.05, 12.46, 28.29], [0.39, 10.31, 44.62], [4.04, 11.02, 44.61], [4.02, 11.02, 41.34], [0.37, 10.31, 41.34], [0.36, 10.3, 38.05], [4.01, 11.02, 38.05], [4.05, 11.03, 34.86], [0.4, 10.31, 34.86], [0.38, 10.33, 31.58], [4.03, 11.04, 31.58], [4.05, 11.04, 28.35], [0.4, 10.33, 28.33], [1.61, 8.18, 44.62], [0.39, 8.89, 44.61], [0.37, 8.9, 41.34], [1.58, 8.18, 41.34], [1.58, 8.18, 38.05], [0.36, 8.89, 38.05], [0.4, 8.9, 34.86], [1.62, 8.19, 34.86], [1.6, 8.2, 31.58], [0.38, 8.91, 31.58], [0.4, 8.92, 28.28], [1.62, 8.2, 28.27], [2.82, 6.05, 44.62], [1.61, 6.76, 44.61], [1.58, 6.77, 41.34], [2.8, 6.05, 41.34], [2.8, 6.05, 38.05], [1.58, 6.76, 38.05], [1.62, 6.77, 34.86], [2.83, 6.06, 34.86], [2.81, 6.07, 31.6], [1.6, 6.78, 31.6], [1.62, 6.78, 28.3], [2.84, 6.07, 28.33], [4.04, 8.18, 44.62], [2.82, 8.89, 44.61], [2.8, 8.9, 41.34], [4.02, 8.18, 41.34], [4.01, 8.18, 38.05], [2.8, 8.89, 38.05], [2.83, 8.9, 34.86], [4.05, 8.19, 34.86], [4.03, 8.2, 31.58], [2.81, 8.91, 31.59], [2.84, 8.92, 28.33], [4.05, 8.2, 28.25], [0.39, 6.05, 44.62], [4.04, 6.76, 44.61], [4.02, 6.77, 41.34], [0.37, 6.05, 41.34], [0.36, 6.05, 38.05], [4.01, 6.76, 38.05], [4.05, 6.77, 34.86], [0.4, 6.06, 34.86], [0.38, 6.07, 31.6], [4.03, 6.78, 31.6], [4.05, 6.78, 28.3], [0.4, 6.08, 28.36]], "relaxed_positions_A": [[4.67, 0.32, 6.58], [2.28, 1.42, 7.53], [3.74, 0.07, 7.98], [0.84, 4.54, 7.74], [1.22, 2.75, 8.33], [4.51, 1.91, 8.88], [2.74, 5.8, 9.29], [2.13, 3.0, 9.83], [2.75, 0.4, 10.24], [3.68, 5.74, 10.85], [4.37, 3.96, 10.82], [3.68, 2.14, 10.91], [0.35, 1.17, 11.54], [2.15, 5.05, 12.05], [2.71, 2.17, 12.41], [4.52, 6.04, 12.92], [1.18, 5.02, 13.57], [0.49, 3.24, 13.57], [1.18, 1.46, 13.58], [4.52, 0.44, 14.23], [2.71, 4.31, 14.74], [2.16, 1.45, 15.09], [0.35, 5.32, 15.6], [3.69, 4.3, 16.25], [4.38, 2.52, 16.25], [3.69, 0.74, 16.26], [2.79, 6.1, 16.9], [2.16, 3.59, 17.41], [2.71, 0.73, 17.77], [4.52, 4.6, 18.28], [1.18, 3.58, 18.93], [0.49, 1.8, 18.93], [1.18, 0.02, 18.93], [2.08, 5.38, 19.58], [2.72, 2.86, 20.06], [2.16, 12.76, 20.44], [0.35, 3.87, 20.94], [3.69, 2.88, 21.57], [4.39, 1.07, 21.65], [1.27, 5.68, 21.63], [2.76, 4.63, 22.25], [2.14, 2.04, 22.69], [0.3, 5.64, 23.17], [4.52, 3.12, 23.57], [1.22, 2.3, 24.19], [0.86, 0.5, 24.76], [3.73, 4.97, 24.48], [2.31, 3.63, 24.96], [4.77, 4.67, 25.79], [2.24, 6.71, 6.58], [4.71, 7.81, 7.53], [1.3, 6.46, 7.98], [3.27, 10.93, 7.74], [3.66, 9.13, 8.33], [2.08, 8.3, 8.88], [0.31, 12.18, 9.29], [4.56, 9.39, 9.83], [0.32, 6.79, 10.24], [1.25, 12.12, 10.85], [1.93, 10.35, 10.82], [1.25, 8.52, 10.91], [2.78, 7.55, 11.54], [4.59, 11.44, 12.05], [0.28, 8.55, 12.41], [2.08, 12.43, 12.92], [3.61, 11.41, 13.57], [2.92, 9.63, 13.57], [3.61, 7.84, 13.58], [2.08, 6.82, 14.23], [0.28, 10.7, 14.74], [4.59, 7.83, 15.09], [2.79, 11.71, 15.6], [1.26, 10.69, 16.25], [1.95, 8.91, 16.25], [1.26, 7.12, 16.26], [0.35, 12.49, 16.9], [4.59, 9.98, 17.41], [0.28, 7.11, 17.77], [2.08, 10.99, 18.28], [3.61, 9.97, 18.93], [2.92, 8.19, 18.93], [3.61, 6.4, 18.93], [4.52, 11.77, 19.58], [0.29, 9.24, 20.06], [4.6, 6.37, 20.44], [2.79, 10.25, 20.94], [1.26, 9.26, 21.57], [1.96, 7.45, 21.65], [3.7, 12.06, 21.63], [0.33, 11.01, 22.25], [4.57, 8.42, 22.69], [2.73, 12.02, 23.17], [2.08, 9.5, 23.57], [3.65, 8.69, 24.19], [3.3, 6.88, 24.76], [1.29, 11.36, 24.47], [4.73, 10.02, 24.95], [2.32, 11.07, 25.79], [1.58, 3.91, 44.62], [0.37, 4.62, 44.62], [0.34, 4.63, 41.34], [1.56, 3.91, 41.34], [1.56, 3.91, 38.06], [0.34, 4.62, 38.06], [0.38, 4.63, 34.87], [1.59, 3.92, 34.87], [1.6, 3.94, 31.62], [0.38, 4.66, 31.63], [0.4, 4.66, 28.4], [1.61, 3.95, 28.4], [2.8, 1.78, 44.62], [1.58, 2.49, 44.62], [1.56, 2.5, 41.34], [2.78, 1.78, 41.34], [2.77, 1.78, 38.06], [1.56, 2.49, 38.06], [1.59, 2.5, 34.87], [2.81, 1.79, 34.87], [2.82, 1.82, 31.61], [1.6, 2.53, 31.61], [1.61, 2.54, 28.32], [2.83, 1.82, 28.28], [4.02, 3.91, 44.62], [2.8, 4.62, 44.62], [2.78, 4.63, 41.34], [3.99, 3.91, 41.34], [3.99, 3.91, 38.06], [2.77, 4.62, 38.06], [2.81, 4.63, 34.87], [4.03, 3.92, 34.87], [4.03, 3.94, 31.62], [2.82, 4.66, 31.63], [2.83, 4.66, 28.4], [4.05, 3.95, 28.45], [0.37, 1.78, 44.62], [4.02, 2.49, 44.62], [3.99, 2.5, 41.34], [0.34, 1.78, 41.34], [0.34, 1.78, 38.06], [3.99, 2.49, 38.06], [4.03, 2.5, 34.87], [0.38, 1.79, 34.87], [0.38, 1.82, 31.61], [4.03, 2.53, 31.61], [4.05, 2.54, 28.33], [0.4, 1.82, 28.25], [1.58, 12.42, 44.62], [0.37, 0.37, 44.62], [0.34, 0.37, 41.34], [1.56, 12.43, 41.34], [1.56, 12.42, 38.06], [0.34, 0.36, 38.06], [0.38, 0.37, 34.87], [1.59, 12.43, 34.87], [1.6, 12.46, 31.62], [0.38, 0.4, 31.61], [0.4, 0.4, 28.3], [1.61, 12.46, 28.36], [2.8, 10.29, 44.62], [1.58, 11.01, 44.62], [1.56, 11.01, 41.34], [2.78, 10.3, 41.34], [2.77, 10.29, 38.06], [1.56, 11.0, 38.06], [1.59, 11.01, 34.87], [2.81, 10.3, 34.87], [2.82, 10.33, 31.62], [1.6, 11.04, 31.62], [1.62, 11.05, 28.4], [2.83, 10.33, 28.47], [4.02, 12.42, 44.62], [2.8, 0.37, 44.62], [2.78, 0.37, 41.34], [3.99, 12.43, 41.34], [3.99, 12.42, 38.06], [2.77, 0.36, 38.06], [2.81, 0.37, 34.87], [4.03, 12.43, 34.87], [4.03, 12.46, 31.62], [2.82, 0.4, 31.61], [2.83, 0.4, 28.31], [4.05, 12.46, 28.32], [0.37, 10.29, 44.62], [4.02, 11.01, 44.62], [3.99, 11.01, 41.34], [0.34, 10.3, 41.34], [0.34, 10.29, 38.06], [3.99, 11.0, 38.06], [4.03, 11.01, 34.87], [0.38, 10.3, 34.87], [0.38, 10.33, 31.62], [4.03, 11.04, 31.62], [4.05, 11.05, 28.39], [0.4, 10.34, 28.37], [1.58, 8.17, 44.62], [0.37, 8.88, 44.62], [0.34, 8.88, 41.34], [1.56, 8.17, 41.34], [1.56, 8.16, 38.06], [0.34, 8.88, 38.06], [0.38, 8.89, 34.87], [1.59, 8.17, 34.87], [1.6, 8.2, 31.61], [0.38, 8.91, 31.61], [0.4, 8.92, 28.3], [1.62, 8.21, 28.27], [2.8, 6.04, 44.62], [1.58, 6.75, 44.62], [1.56, 6.75, 41.34], [2.78, 6.04, 41.34], [2.77, 6.04, 38.06], [1.56, 6.75, 38.06], [1.59, 6.76, 34.87], [2.81, 6.04, 34.87], [2.82, 6.07, 31.62], [1.6, 6.79, 31.62], [1.61, 6.79, 28.31], [2.83, 6.08, 28.32], [4.02, 8.17, 44.62], [2.8, 8.88, 44.62], [2.78, 8.88, 41.34], [3.99, 8.17, 41.34], [3.99, 8.16, 38.06], [2.77, 8.88, 38.06], [2.81, 8.89, 34.87], [4.03, 8.17, 34.87], [4.03, 8.2, 31.61], [2.82, 8.91, 31.61], [2.83, 8.92, 28.34], [4.05, 8.21, 28.25], [0.37, 6.04, 44.62], [4.02, 6.75, 44.62], [3.99, 6.75, 41.34], [0.34, 6.04, 41.34], [0.34, 6.04, 38.06], [3.99, 6.75, 38.06], [4.03, 6.76, 34.87], [0.38, 6.04, 34.87], [0.38, 6.07, 31.62], [4.03, 6.79, 31.62], [4.05, 6.79, 28.31], [0.4, 6.08, 28.37]], "largest_force_eV_per_A": 0.053}, "run_times": ["structure search with the learned potential PET-MAD and D3 (242 atoms): 657 s on 16 vCPUs (Intel Xeon).", "r²SCAN+rVV10 potentials and edges of a bulk crystal in our DFT code, 2 runs (4 to 14 atoms): 3 to 8 s each on 16 vCPUs (AMD EPYC, Intel Xeon).", "HSE06 band edges of a bulk crystal in our DFT code, 2 runs (4 to 14 atoms): 4 to 19 s each on 16 vCPUs (AMD EPYC, Intel Xeon).", "r²SCAN+rVV10 relaxation of a slab in our DFT code, 3 runs (98 to 242 atoms): 79 to 669 s each on 16 vCPUs (AMD EPYC).", "r²SCAN+rVV10 single point of a slab in our DFT code, 3 runs (98 to 242 atoms): 55 to 210 s each on 16 vCPUs (AMD EPYC, Intel Xeon)."]}